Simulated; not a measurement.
{"subject": "Diffusion of Be along the coincidence interface of Rh(111) with O-terminated α-quartz SiO2(0001)", "series": ["Solutes and the host's own atoms diffusing along the coincidence interface of Rh(111) with O-terminated α-quartz SiO2(0001), in which the moving element changes", "Diffusion of Be along interfaces of Rh (fcc), in which the liner or cap changes"], "method": "Plane-wave PAW r²SCAN, at a cutoff of 540 eV, with no spin–orbit coupling, zero-point energy, tunnelling or entropy. The periodic cell has 160 sites and one defect, 9.7 Å from its images. Its size is fixed, as are the atoms at its second interface, 14.8 Å away through the Rh and 11.1 Å on the other side. The perfect crystal's cell has 108 sites, and meshes that are about as dense. A learned potential proposed the defect's forms and the hops between them, some of several atoms at once, from 4.5 Å into the Rh, where heights are negative, to 1.0 Å beyond the interface. The guest wasn't tried on the sites of the SiO2 or inside that, where it may lie lower. An optimiser of ours then relaxed on r²SCAN's forces the forms that might be lowest, and the forms and saddles of the lowest routes, aiming at 0.03 eV/Å, on 6 k-points and with a Gaussian smearing of 0.25 eV. Those runs had no spin. Hops in which atoms pass from site to site in a ring round the cell were left out. Each relaxed hop was traced from end to end, in steps that move no atom by more than about 1 Å, so a short one may have no points but its ends and its top. No frequencies were calculated. Each energy is a single point on 28 k-points, with a search for lower electronic states, extrapolated from a smearing of 0.15 eV. There the program solves a few k-points and interpolates to the rest, and the search's trials take a coarser mesh. The other methods are such single points on r²SCAN's deciding structures, on 28 k-points, scaled to their own volume of Rh: PBEsol (510 eV, lengths × 0.9943) and RPBE (510 eV, lengths × 1.0142). Lengths, charges and moments are r²SCAN's. A route is a chain of hops that carries Be on without end, at least partly along the named direction, and its migration barrier is its highest point over that defect's lowest form. A guest and its vacancy or extra atom travel together, within about half the cell's width, so routes on which they part are left out. Each activation energy counts from the lowest state in its own cell, so where the interface binds the mover it can have a higher one than the crystal and still carry more. An activation energy adds the cost of forming that defect from the lowest state of Be in the same cell, with the host's atoms taken from or given to the perfect crystal.", "known_errors": "In random cases without a gap, a second search, twice as hard and on another potential, changed the easiest direction's value by 0.03 eV on average (2% of the mean value), and by over 0.1 eV in 4 of 32, and the other direction's by 0.02 eV on average (1% of the mean value), and by over 0.1 eV in 3 of 32. In tests, mostly of metals' grain boundaries, a new search in a cell of about twice the area changed the easiest direction's value by 0.15 eV on average (8% of the mean value), and by over 0.1 eV in 7 of 12, and the other direction's by 0.13 eV on average (6% of the mean value), and by over 0.1 eV in 3 of 11. One ordered boundary or interface at 0 K isn't a real one, which is more disordered and has many routes.", "lab_check": "This sort missed its lab check, of activation energies along wires' interfaces. Differences between liners or caps were off by 0.39 eV, or 128% of their measured size. Real liners and caps are often amorphous, and ours are crystals.", "clean_interface": {"method": "r²SCAN", "surface_cells_of_wire_and_partner": [13, 4], "angle_between_their_shortest_lattice_vectors_deg": 13.9, "wire_strain_percent": 0, "partner_principal_strains_percent": [-1.5, -1.5], "wire_thickness_A": 14.8, "partner_thickness_A": 11.1, "wire_atoms_in_a_full_layer": 13, "wire_atoms_added_at_the_interface": 1, "wires_outer_layers": [{"atoms": 1, "spacing_from_the_partners_first_layer_A": -0.61}, {"atoms": 13, "spacing_from_the_partners_first_layer_A": 1.71}], "pairs_across_the_interface": {"Rh-O": {"shortest_A": 1.97, "within_2.5_A": {"pairs_per_nm2": 20.9, "mean_A": 2.13}}, "Rh-Si": {"shortest_A": 2.73, "within_3.04_A": {"pairs_per_nm2": 3.7, "mean_A": 2.9}}}, "work_of_parting_one_layer_within_the_wire_J_m2": 4.72, "found_by": "learned potentials' searches over translations and the number of the wire's atoms, with the lowest forms relaxed in r²SCAN. The orientation and termination were chosen, and the interface was kept sharp."}, "in_the_perfect_crystal": [{"defect": "Be on a site", "searched": {"PET-MAD": {"starts": 5, "forms": 1}, "r²SCAN": {"forms": 1}}, "forms": [{"form": "A", "Be": {"neighbours_A": {"Rh": [2.65, 2.65, 2.65, 2.65, 2.65, 2.65, 2.65, 2.65, 2.65, 2.65, 2.65, 2.65]}, "next_atom_beyond_those_A": 3.79, "Voronoi_volume_A3": 13.1, "from_the_nearest_Rh_site_A": 0.0, "Bader_charge_e": 1.5}, "over_the_lowest_form_eV": {"r²SCAN": 0.0}}], "lowest_form_over_the_lowest_state_of_Be_here_eV": {"r²SCAN": 0.0, "PBEsol": 0.0, "RPBE": 0.0}}, {"defect": "Be in place of Rh, with one Rh vacancy", "searched": {"PET-MAD": {"starts": 20, "forms": 5, "paths": 11}, "r²SCAN": {"forms": 4, "paths": 2}}, "forms": [{"form": "A", "Be": {"neighbours_A": {"Rh": [2.65, 2.65, 2.65, 2.65, 2.65, 2.65, 2.65, 2.65, 2.65, 2.65, 2.65, 2.65]}, "next_atom_beyond_those_A": 3.79, "Voronoi_volume_A3": 13.2, "from_the_nearest_Rh_site_A": 0.0, "Bader_charge_e": 1.5}, "emptiest_Rh_site_before_it_was_emptied": {"neighbours_A": {"Rh": [2.69, 2.69, 2.69, 2.69, 2.69, 2.69, 2.69, 2.69, 2.69, 2.69, 2.69, 2.69]}, "next_atom_beyond_those_A": 3.8, "Voronoi_volume_A3": 13.7}, "nearest_atom_to_that_site_now_A": 2.64, "Be_to_that_A": 7.11, "over_the_lowest_form_eV": {"r²SCAN": 0.0}}, {"form": "B", "Be": {"neighbours_A": {"Rh": [2.63, 2.63, 2.63, 2.63, 2.64, 2.65, 2.65, 2.65, 2.65, 2.66, 2.69, 2.69]}, "next_atom_beyond_those_A": 3.78, "Voronoi_volume_A3": 13.2, "from_the_nearest_Rh_site_A": 0.02, "Bader_charge_e": 1.49}, "emptiest_Rh_site_before_it_was_emptied": {"neighbours_A": {"Rh": [2.69, 2.69, 2.69, 2.69, 2.69, 2.69, 2.69, 2.69, 2.69, 2.69, 2.69, 2.69]}, "next_atom_beyond_those_A": 3.8, "Voronoi_volume_A3": 13.7}, "nearest_atom_to_that_site_now_A": 2.64, "Be_to_that_A": 4.68, "over_the_lowest_form_eV": {"r²SCAN": 0.04}}, {"form": "C", "Be": {"neighbours_A": {"Rh": [2.59, 2.62, 2.62, 2.62, 2.62, 2.63, 2.64, 2.65, 2.65, 2.66, 2.66]}, "next_atom_beyond_those_A": 3.75, "Voronoi_volume_A3": 13.8, "from_the_nearest_Rh_site_A": 0.06, "Bader_charge_e": 1.48}, "emptiest_Rh_site_before_it_was_emptied": {"neighbours_A": {"Rh": [2.69, 2.69, 2.69, 2.69, 2.69, 2.69, 2.69, 2.69, 2.69, 2.69, 2.69, 2.69]}, "next_atom_beyond_those_A": 3.8, "Voronoi_volume_A3": 13.7}, "nearest_atom_to_that_site_now_A": 2.62, "Be_to_that_A": 2.75, "over_the_lowest_form_eV": {"r²SCAN": 0.12}}], "lowest_form_over_the_lowest_state_of_Be_here_eV": {"r²SCAN": 1.79, "PBEsol": 2.04, "RPBE": 1.69}, "main_hops": [{"hop": 1, "between_forms": ["C", "C"], "atoms_that_move_A": [["Be", 2.81]], "Be_at_the_top": {"neighbours_A": {"Rh": [2.3, 2.3, 2.3, 2.3]}, "next_atom_beyond_those_A": 2.93, "Voronoi_volume_A3": 16.0, "Bader_charge_e": 1.59}, "top_over_its_two_ends_eV": {"r²SCAN": [0.33, 0.33]}, "top_over_the_lowest_form_eV": {"r²SCAN": 0.45}}, {"hop": 2, "between_forms": ["C", "C"], "atoms_that_move_A": [["Rh", 2.55]], "Rh_at_the_top": {"neighbours_A": {"Be": [2.23], "Rh": [2.41, 2.52, 2.66, 2.66, 2.77]}, "next_atom_beyond_those_A": 3.12, "Voronoi_volume_A3": 16.9, "Bader_charge_e": -0.34}, "top_over_its_two_ends_eV": {"r²SCAN": [1.09, 1.09]}, "top_over_the_lowest_form_eV": {"r²SCAN": 1.21}}], "lowest_route_in_any_direction": {"hops_in_a_repeat": 4, "repeat_A": 2.69, "highest_hop": 2, "migration_barrier_eV": {"r²SCAN": 1.21, "PBEsol": 1.32, "RPBE": 1.1}}}, {"defect": "Be as an interstitial, or on a site beside an interstitial Rh atom", "searched": {"PET-MAD": {"starts": 39, "forms": 4, "paths": 25}, "r²SCAN": {"forms": 1, "paths": 1}}, "forms": [{"form": "A", "Be": {"neighbours_A": {"Rh": [2.08, 2.08, 2.08, 2.08, 2.08, 2.08]}, "next_atom_beyond_those_A": 3.3, "Voronoi_volume_A3": 8.9, "from_the_nearest_Rh_site_A": 1.9, "Bader_charge_e": 1.55}, "over_the_lowest_form_eV": {"r²SCAN": 0.0}}], "lowest_form_over_the_lowest_state_of_Be_here_eV": {"r²SCAN": 1.32, "PBEsol": 1.51, "RPBE": 1.21}, "main_hops": [{"hop": 1, "between_forms": ["A", "A"], "atoms_that_move_A": [["Be", 2.69]], "Be_at_the_top": {"neighbours_A": {"Rh": [1.86, 1.86]}, "next_atom_beyond_those_A": 2.19, "Voronoi_volume_A3": 9.9, "Bader_charge_e": 1.54}, "top_over_its_two_ends_eV": {"r²SCAN": [2.32, 2.32]}, "top_over_the_lowest_form_eV": {"r²SCAN": 2.32}}], "lowest_route_in_any_direction": {"hops_in_a_repeat": 1, "repeat_A": 2.69, "highest_hop": 1, "migration_barrier_eV": {"r²SCAN": 2.32, "PBEsol": 2.37, "RPBE": 2.13}}}], "at_the_interface": [{"defect": "Be on a site", "searched": {"PET-MAD": {"starts": 42, "forms": 28}, "r²SCAN": {"forms": 5}}, "forms": [{"form": "A", "Be": {"height_A": 1.0, "neighbours_A": {"O": [1.46, 1.48]}, "next_atom_beyond_those_A": 2.32, "Voronoi_volume_A3": 10.8, "from_the_nearest_Rh_site_A": 1.91, "Bader_charge_e": 1.72}, "host_atoms_well_off_their_sites": 1, "over_the_lowest_form_eV": {"r²SCAN": 0.0}}, {"form": "B", "Be": {"height_A": 0.89, "neighbours_A": {"O": [1.55, 1.58, 1.6]}, "next_atom_beyond_those_A": 2.58, "Voronoi_volume_A3": 9.8, "from_the_nearest_Rh_site_A": 2.08, "Bader_charge_e": 1.76}, "host_atoms_well_off_their_sites": 1, "over_the_lowest_form_eV": {"r²SCAN": 0.09}}], "lowest_form_over_the_lowest_state_of_Be_here_eV": {"r²SCAN": 0.73, "PBEsol": 0.18, "RPBE": 0.03}}, {"defect": "Be in place of Rh, with one Rh vacancy", "not_calculated": "The learned potential put this defect's forms, and any routes that it found, over 1 eV above another's."}, {"defect": "Be as an interstitial, or on a site beside an interstitial Rh atom", "searched": {"PET-MAD": {"starts": 311, "forms": 102, "paths": 164}, "r²SCAN": {"forms": 12, "paths": 14, "further_tops_looked_at": 7}}, "forms": [{"form": "A", "Be": {"height_A": 1.15, "neighbours_A": {"O": [1.53, 1.53, 1.54]}, "next_atom_beyond_those_A": 2.54, "Voronoi_volume_A3": 9.0, "from_the_nearest_Rh_site_A": 2.48, "Bader_charge_e": 1.75}, "host_atoms_well_off_their_sites": 3, "over_the_lowest_form_eV": {"r²SCAN": 0.0}}, {"form": "B", "Be": {"height_A": 1.13, "neighbours_A": {"O": [1.53, 1.53, 1.55]}, "next_atom_beyond_those_A": 2.52, "Voronoi_volume_A3": 9.1, "from_the_nearest_Rh_site_A": 2.43, "Bader_charge_e": 1.75}, "host_atoms_well_off_their_sites": 1, "over_the_lowest_form_eV": {"r²SCAN": 0.02}}, {"form": "C", "Be": {"height_A": 1.13, "neighbours_A": {"O": [1.53, 1.54, 1.58]}, "next_atom_beyond_those_A": 2.53, "Voronoi_volume_A3": 8.9, "from_the_nearest_Rh_site_A": 2.44, "Bader_charge_e": 1.76}, "host_atoms_well_off_their_sites": 1, "over_the_lowest_form_eV": {"r²SCAN": 0.09}}, {"form": "D", "Be": {"height_A": 1.28, "neighbours_A": {"O": [1.51, 1.57, 1.68]}, "next_atom_beyond_those_A": 2.51, "Voronoi_volume_A3": 8.7, "from_the_nearest_Rh_site_A": 2.47, "Bader_charge_e": 1.75}, "host_atoms_well_off_their_sites": 3, "over_the_lowest_form_eV": {"r²SCAN": 1.04}}], "lowest_form_over_the_lowest_state_of_Be_here_eV": {"r²SCAN": 0.0, "PBEsol": 0.0, "RPBE": 0.0}, "main_hops": [{"hop": 1, "between_forms": ["D", "C"], "atoms_that_move_A": [["Be", 2.7], ["O", 1.33], ["O", 1.08], ["O", 0.89], ["O", 0.87]], "Be_at_the_top": {"height_A": 0.97, "neighbours_A": {"O": [1.47, 1.5]}, "next_atom_beyond_those_A": 2.22, "Voronoi_volume_A3": 10.3, "Bader_charge_e": 1.73}, "top_over_its_two_ends_eV": {"r²SCAN": [0.44, 1.39]}, "top_over_the_lowest_form_eV": {"r²SCAN": 1.48}}], "lowest_route_along_[-101]": {"hops_in_a_repeat": 5, "repeat_A": {"[-101]": 9.41, "[1-21]": 2.33}, "highest_hop": 1, "migration_barrier_eV": {"r²SCAN": 1.48, "PBEsol": 1.39, "RPBE": 1.27}}, "lowest_route_along_[1-21]": {"hops_in_a_repeat": 5, "repeat_A": {"[-101]": 9.41, "[1-21]": 2.33}, "highest_hop": 1, "migration_barrier_eV": {"r²SCAN": 1.48, "PBEsol": 1.39, "RPBE": 1.27}}}], "result": {"in the perfect crystal": {"carried_in_r²SCAN_by": "Be in place of Rh, with one Rh vacancy", "activation_energy_eV": {"r²SCAN": 3.01, "PBEsol": 3.36, "RPBE": 2.78}}, "along [-101]": {"carried_in_r²SCAN_by": "Be as an interstitial, or on a site beside an interstitial Rh atom", "activation_energy_eV": {"r²SCAN": 1.48, "PBEsol": 1.39, "RPBE": 1.27}}, "along [1-21]": {"carried_in_r²SCAN_by": "Be as an interstitial, or on a site beside an interstitial Rh atom", "activation_energy_eV": {"r²SCAN": 1.48, "PBEsol": 1.39, "RPBE": 1.27}}, "segregation_energy_eV_negative_if_bound": {"r²SCAN": -3.31, "PBEsol": -2.85, "RPBE": -2.97}, "easiest_top_over_the_lowest_state_in_the_perfect_crystal_eV": {"r²SCAN": -1.83, "PBEsol": -1.46, "RPBE": -1.7}, "easiest_direction_less_the_perfect_crystal_eV": {"r²SCAN": -1.53, "PBEsol": -1.97, "RPBE": -1.51}, "agreement": "The methods agree on the sign. In r²SCAN, PBEsol and RPBE the activation energy is lower along the interface. They span 0.46 eV, or 23% of the largest.", "with_the_segregation_energy_counted": {"about": "That difference plus the segregation energy is the change in the activation energy of the flux of Be, while it's dilute and in equilibrium with the perfect crystal. A strongly bound one soon fills its sites, and then gains less.", "easiest_direction_less_the_perfect_crystal_eV": {"r²SCAN": -4.83, "PBEsol": -4.82, "RPBE": -4.49}, "agreement": "The methods agree on the sign. In r²SCAN, PBEsol and RPBE that flux has a lower activation energy along the interface. They span 0.34 eV, or 7% of the largest."}, "log10_rates": {"about": "The common logarithm of (kT/h) exp(−E/kT), per second, with that activation energy as E. The prefactor is assumed, and entropies and correlation are left out, so it may be off by a few powers of ten.", "at_100_C": {"easiest direction": {"r²SCAN": -7.1, "PBEsol": -5.9, "RPBE": -4.3, "spread": 2.8}, "perfect crystal": {"r²SCAN": -27.8, "PBEsol": -32.5, "RPBE": -24.7, "spread": 7.8}}, "at_400_C": {"easiest direction": {"r²SCAN": 2.1, "PBEsol": 2.7, "RPBE": 3.6, "spread": 1.5}, "perfect crystal": {"r²SCAN": -9.4, "PBEsol": -12.0, "RPBE": -7.7, "spread": 4.3}}}}, "structures": {"of": "Be as an interstitial, or on a site beside an interstitial Rh atom, at the interface, relaxed in r²SCAN", "cell_A": [[9.4058, 2.3273, 0.0], [-6.7184, 6.982, 0.0], [1.2485, 0.1723, 25.9086]], "interface_at_z_A": 12.95, "symbols": "Si Si Si Si O O O O O O O O Rh Rh Rh Rh Rh Rh Rh Rh Rh Rh Rh Rh Rh O O O O O O O O Si Si Si Si O O O O O O O O Si Si Si Si O O O O O O O O Si Si Si Si O O O O O O O O Si Si Si Si O O O O O O O O Rh Rh Rh Rh Rh Rh Rh Rh Rh Rh Rh Rh Rh Rh Rh Rh Rh Rh Rh Rh Rh Rh Rh Rh Rh Rh Rh Rh Rh Rh Rh Rh Rh Rh Rh Rh Rh Rh Rh Rh Rh Rh Rh Rh Rh Rh Rh Rh Rh Rh Rh Rh Rh Rh Rh Rh Rh Rh Rh Rh Rh Rh Rh Rh Rh Rh Rh Rh Rh Rh Rh Rh Rh Rh Rh Rh Rh Rh Rh Be", "lowest_form_A": [[6.76, 2.8, 22.11], [3.54, 5.82, 22.06], [2.09, 1.31, 22.21], [-1.37, 5.14, 22.06], [6.55, 1.61, 23.21], [3.37, 4.38, 22.75], [-4.51, 6.91, 23.08], [-1.42, 3.8, 22.94], [-1.53, 6.42, 23.09], [1.36, 2.38, 23.24], [3.61, 6.9, 23.31], [6.4, 4.16, 22.87], [-2.98, 6.44, 24.56], [2.43, 1.87, 24.94], [1.06, 4.14, 24.84], [-0.33, 6.39, 24.82], [5.12, 1.81, 24.82], [3.71, 4.15, 24.73], [2.33, 6.46, 24.86], [1.05, 8.77, 24.84], [6.4, 4.16, 24.82], [5.03, 6.44, 24.83], [3.72, 8.83, 24.82], [-0.25, 1.8, 24.83], [-1.66, 4.07, 24.86], [5.01, 1.42, 13.66], [1.6, 4.13, 13.92], [9.81, 2.65, 13.67], [6.0, 6.1, 13.92], [0.55, 6.61, 14.06], [4.86, 3.88, 14.21], [-3.54, 6.34, 14.47], [7.68, 4.12, 14.18], [1.47, 5.47, 14.8], [4.58, 2.44, 14.9], [-3.33, 4.87, 15.08], [8.93, 3.34, 14.85], [5.64, 2.27, 16.09], [2.9, 6.12, 15.22], [0.53, 1.96, 15.69], [-1.71, 4.84, 15.53], [0.75, 5.14, 16.24], [3.14, 2.08, 15.49], [5.23, 6.61, 16.3], [8.29, 2.28, 15.9], [7.02, 2.49, 16.88], [3.69, 6.22, 16.63], [1.92, 1.76, 16.5], [-0.72, 4.98, 16.85], [0.29, 8.36, 18.01], [3.58, 4.83, 17.44], [-4.79, 7.25, 17.17], [-0.86, 3.67, 17.73], [-1.23, 6.26, 17.68], [1.97, 2.78, 17.74], [3.14, 7.4, 17.57], [6.99, 3.96, 17.52], [-0.82, 7.44, 18.71], [2.63, 4.04, 18.49], [3.85, 8.67, 18.28], [7.48, 5.11, 18.54], [-2.18, 8.19, 19.15], [1.44, 4.97, 19.07], [9.36, 2.49, 18.98], [6.2, 5.98, 18.95], [-0.02, 6.95, 20.01], [3.51, 3.54, 19.74], [4.87, 8.16, 19.43], [-1.18, 2.28, 19.87], [1.0, 5.78, 20.41], [4.32, 2.28, 20.36], [5.7, 6.96, 20.13], [9.09, 3.32, 20.34], [5.79, 2.72, 20.82], [2.31, 6.32, 21.14], [1.15, 1.32, 20.9], [-2.45, 5.31, 20.88], [0.12, 4.92, 21.43], [3.55, 1.66, 21.63], [4.85, 6.07, 21.16], [8.26, 2.6, 21.52], [-2.94, 5.53, 1.04], [2.49, 0.87, 1.04], [1.14, 3.21, 1.1], [-0.23, 5.52, 1.03], [-1.56, 7.84, 1.11], [3.81, 3.2, 1.03], [2.46, 5.52, 1.1], [1.14, 7.87, 1.04], [6.51, 3.21, 1.03], [5.13, 5.53, 1.04], [3.83, 7.86, 1.05], [-0.21, 0.86, 1.1], [-1.58, 3.2, 1.1], [-1.59, 4.73, 3.27], [-2.91, 7.06, 3.27], [2.45, 2.41, 3.24], [1.1, 4.74, 3.26], [-0.24, 7.06, 3.25], [5.14, 2.41, 3.26], [3.8, 4.73, 3.24], [2.45, 7.06, 3.27], [7.82, 2.4, 3.23], [6.48, 4.73, 3.26], [-4.27, 4.75, 3.23], [-5.61, 7.06, 3.24], [-0.23, 2.41, 3.26], [-0.26, 3.96, 5.44], [-1.6, 6.29, 5.45], [3.78, 1.63, 5.45], [2.44, 3.96, 5.44], [1.1, 6.3, 5.44], [6.46, 1.64, 5.44], [5.12, 3.96, 5.44], [3.78, 6.29, 5.44], [2.44, 8.62, 5.44], [7.81, 3.96, 5.44], [-2.95, 3.96, 5.45], [-4.28, 6.29, 5.44], [1.1, 1.64, 5.44], [1.07, 3.2, 7.63], [-0.26, 5.52, 7.63], [-1.62, 7.85, 7.64], [3.76, 3.2, 7.64], [2.42, 5.51, 7.64], [1.09, 7.85, 7.64], [6.45, 3.19, 7.64], [5.11, 5.52, 7.62], [3.76, 7.85, 7.64], [-0.26, 0.87, 7.63], [-1.61, 3.18, 7.64], [-2.95, 5.51, 7.65], [2.41, 0.87, 7.64], [2.39, 2.41, 9.89], [1.06, 4.76, 9.82], [-0.29, 7.08, 9.78], [5.07, 2.43, 9.78], [3.71, 4.74, 9.83], [2.39, 7.09, 9.86], [7.76, 2.42, 9.85], [6.42, 4.73, 9.81], [5.08, 7.07, 9.81], [-5.65, 7.06, 9.81], [-0.28, 2.41, 9.83], [-1.63, 4.72, 9.82], [-2.98, 7.06, 9.79], [3.74, 1.64, 11.94], [2.34, 4.01, 12.03], [1.02, 6.38, 12.0], [6.4, 1.69, 11.94], [4.99, 3.97, 11.97], [3.71, 6.31, 11.94], [2.42, 8.63, 12.0], [7.75, 3.99, 11.98], [-2.99, 3.98, 11.92], [-4.29, 6.28, 12.02], [1.07, 1.59, 12.01], [-0.29, 3.98, 11.96], [-1.63, 6.25, 11.89], [-1.5, 6.57, 14.34], [6.22, 4.59, 14.1]], "top_of_the_easiest_route_A": [[6.76, 2.8, 22.11], [3.54, 5.82, 22.06], [2.09, 1.31, 22.21], [-1.37, 5.14, 22.06], [6.55, 1.61, 23.21], [3.37, 4.38, 22.75], [-4.51, 6.91, 23.08], [-1.42, 3.8, 22.94], [-1.53, 6.42, 23.09], [1.36, 2.38, 23.24], [3.61, 6.9, 23.31], [6.4, 4.16, 22.87], [-2.98, 6.44, 24.56], [2.43, 1.87, 24.94], [1.06, 4.14, 24.84], [-0.33, 6.39, 24.82], [5.12, 1.81, 24.82], [3.71, 4.15, 24.73], [2.33, 6.46, 24.86], [1.05, 8.77, 24.84], [6.4, 4.16, 24.82], [5.03, 6.44, 24.83], [3.72, 8.83, 24.82], [-0.25, 1.8, 24.83], [-1.66, 4.07, 24.86], [4.94, 1.49, 13.71], [1.23, 4.16, 13.76], [9.49, 1.85, 13.95], [5.84, 6.03, 13.95], [0.38, 6.66, 14.12], [4.07, 3.88, 14.33], [-3.72, 6.3, 14.36], [8.0, 4.08, 14.04], [1.2, 5.42, 14.8], [4.52, 2.48, 14.98], [-3.54, 4.86, 15.06], [9.04, 3.12, 14.83], [5.87, 2.91, 15.72], [2.64, 6.03, 15.28], [0.93, 1.64, 15.36], [-1.96, 4.92, 15.56], [0.51, 4.94, 16.2], [3.5, 1.71, 15.94], [4.98, 6.6, 16.27], [8.38, 2.55, 16.22], [6.92, 2.49, 16.86], [3.47, 6.13, 16.65], [2.0, 1.5, 16.55], [-0.94, 4.71, 16.84], [-0.23, 8.0, 17.32], [3.46, 4.7, 17.4], [-4.85, 7.04, 17.27], [-1.17, 3.22, 17.38], [-1.33, 5.78, 17.98], [1.83, 2.64, 17.7], [2.96, 7.26, 17.67], [6.75, 3.52, 18.09], [-0.88, 7.22, 18.58], [2.56, 3.85, 18.46], [3.72, 8.51, 18.37], [7.37, 4.91, 18.6], [-2.15, 7.98, 19.22], [1.4, 4.76, 19.11], [9.26, 2.37, 19.07], [6.2, 5.92, 18.99], [0.27, 7.06, 19.69], [3.53, 3.35, 19.63], [4.75, 8.01, 19.5], [-1.07, 2.34, 19.87], [1.05, 5.79, 20.31], [4.35, 2.16, 20.34], [5.69, 6.89, 20.17], [9.1, 3.33, 20.36], [5.8, 2.65, 20.82], [2.37, 6.3, 21.05], [1.18, 1.3, 20.88], [-2.47, 5.29, 20.89], [0.1, 5.11, 21.39], [3.57, 1.63, 21.65], [4.91, 6.0, 21.23], [8.28, 2.66, 21.57], [-2.93, 5.53, 1.04], [2.5, 0.87, 1.04], [1.15, 3.21, 1.1], [-0.23, 5.52, 1.03], [-1.55, 7.84, 1.11], [3.82, 3.21, 1.03], [2.47, 5.53, 1.11], [1.15, 7.87, 1.04], [6.51, 3.22, 1.03], [5.13, 5.53, 1.04], [3.83, 7.86, 1.06], [-0.2, 0.86, 1.1], [-1.57, 3.2, 1.1], [-1.58, 4.73, 3.26], [-2.9, 7.07, 3.27], [2.47, 2.42, 3.24], [1.12, 4.75, 3.26], [-0.22, 7.06, 3.25], [5.16, 2.41, 3.26], [3.81, 4.74, 3.24], [2.46, 7.07, 3.28], [7.84, 2.41, 3.24], [6.5, 4.74, 3.25], [-4.25, 4.75, 3.23], [-5.59, 7.07, 3.25], [-0.22, 2.42, 3.26], [-0.23, 3.98, 5.44], [-1.57, 6.3, 5.44], [3.8, 1.64, 5.44], [2.46, 3.97, 5.44], [1.12, 6.31, 5.45], [6.49, 1.65, 5.44], [5.15, 3.97, 5.44], [3.8, 6.3, 5.44], [2.46, 8.63, 5.45], [7.84, 3.97, 5.44], [-2.92, 3.97, 5.44], [-4.26, 6.3, 5.45], [1.12, 1.65, 5.44], [1.1, 3.21, 7.63], [-0.23, 5.53, 7.64], [-1.58, 7.84, 7.62], [3.78, 3.21, 7.63], [2.44, 5.53, 7.64], [1.12, 7.86, 7.64], [6.49, 3.2, 7.62], [5.14, 5.54, 7.61], [3.79, 7.86, 7.66], [-0.23, 0.88, 7.64], [-1.58, 3.19, 7.65], [-2.92, 5.52, 7.64], [2.44, 0.88, 7.64], [2.46, 2.43, 9.83], [1.1, 4.78, 9.83], [-0.26, 7.09, 9.79], [5.13, 2.4, 9.72], [3.75, 4.77, 9.79], [2.42, 7.1, 9.86], [7.81, 2.43, 9.87], [6.49, 4.74, 9.8], [5.13, 7.08, 9.82], [-5.61, 7.08, 9.86], [-0.24, 2.43, 9.84], [-1.58, 4.72, 9.85], [-2.94, 7.07, 9.8], [3.78, 1.68, 11.92], [2.41, 4.05, 12.02], [1.04, 6.42, 12.03], [6.43, 1.72, 11.95], [5.11, 3.98, 11.82], [3.77, 6.33, 11.92], [2.47, 8.66, 12.02], [7.83, 4.01, 12.05], [-2.93, 3.98, 11.95], [-4.26, 6.32, 12.08], [1.14, 1.67, 11.94], [-0.2, 4.03, 12.04], [-1.61, 6.29, 11.9], [-1.66, 6.6, 14.34], [5.28, 4.67, 13.93]]}, "run_times": ["search for forms and paths on the learned potential PET-MAD, 25 runs (107 to 161 atoms): 1 to 937 s each on 8 vCPUs (AMD EPYC, AMD EPYC 9755, Intel Xeon).", "search for forms and paths on the learned potential PET-MAD, 3 runs (159 to 161 atoms): 34 to 8,966 s each on 16 vCPUs (AMD EPYC, AMD EPYC 9755).", "force constants on the learned potential PET-MAD, from which DFT's optimiser starts, 16 runs (160 to 161 atoms): 47 to 169 s each on 8 vCPUs (AMD EPYC, AMD EPYC 9755, Intel Xeon).", "r²SCAN relaxations of forms, paths and saddles in the DFT code, 20 runs (160 to 161 atoms): 19 to 155 s each on one H100.", "r²SCAN single point, with a search for lower electronic states, in the DFT code, 16 runs (107 to 161 atoms): 40 to 78 s each on one H100.", "PBEsol stresses of the perfect crystal, for its lattice, in the DFT code (1 atoms): 6 s on 16 vCPUs (AMD EPYC).", "PBEsol single point, with a search for lower electronic states, in the DFT code, 13 runs (107 to 161 atoms): 22 to 29 s each on one H100.", "RPBE stresses of the perfect crystal, for its lattice, in the DFT code (1 atoms): 5 s on 16 vCPUs (AMD EPYC).", "RPBE single point, with a search for lower electronic states, in the DFT code, 12 runs (107 to 161 atoms): 24 to 31 s each on one H100.", "RPBE single point, with a search for lower electronic states, in the DFT code (160 atoms): 27 s on one H200.", "r²SCAN relaxations of forms, paths and saddles in the DFT code, 8 runs (107 to 109 atoms): 289 to 1,043 s each on 8 vCPUs (AMD EPYC 9755).", "r²SCAN single point, with a search for lower electronic states, in the DFT code (108 atoms): 37 s on one H200."]}